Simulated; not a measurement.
{"series": "Diffusion of the Si vacancy along grain boundaries of TiSi2 (C54)", "what_changes": "the boundary", "about": "These values are gathered from the members' own records, and the series may have further members that aren't given here. A pair of members is compared in the methods that have both. The methods disagree on it if two put it in opposite orders, each by more than any stated margin, and it's otherwise too close to tell if one is within that margin. Signs are counted likewise. A percentage is null where the mean size is within the margin. Agreement between methods doesn't show that they're right.", "quantities": [{"quantity": "migration barrier in the easiest direction, in eV", "methods_and_checks": ["r²SCAN forms and saddles in the DFT code, from a learned potential's search, with the other methods as single points on those structures, scaled to their own lattices. They're at 0 K, with one defect in a small periodic cell. Each migration barrier counts from the lowest state in its own cell, so a boundary that binds the mover can have a higher one than the crystal and still carry more. A migration barrier leaves out the cost of forming the defect. Antisites weren't sought beside a guest, while one of the host's own defects stands for any small group that was found with that atom less or more. Too few measurements could be compared to pass or fail our migration barriers in conducting compounds. The mean error of r²SCAN was 1.56 eV for 3 loosely measured activation energies of guests in films of TiN (205% of their size, with all of ours too high). Such measurements disagree widely, and a film may have open gaps between its grains."], "members": [{"member": "(011) twin boundary", "r²SCAN": 0.62, "PBEsol": 0.65, "RPBE": 0.59}, {"member": "(101) twin boundary", "r²SCAN": 0.78, "PBEsol": 0.8, "RPBE": 0.75}, {"member": "(131) twin boundary", "r²SCAN": 1.13, "PBEsol": 0.99, "RPBE": 0.99}, {"member": "(113) twin boundary", "r²SCAN": 0.3, "PBEsol": 0.32, "RPBE": 0.31}], "agreement": {"margin": 0.05, "all methods": {"on_each_member's_sign": {"agree": 4, "disagree": 0}, "on_each_pair's_order": {"agree": 6, "disagree": 0}}, "PBEsol against r²SCAN": {"on_each_member's_sign": {"agree": 4, "disagree": 0}, "on_each_pair's_order": {"agree": 6, "disagree": 0}, "mean_difference": -0.0175, "mean_absolute_difference_as_percent_of_the_mean_size": 7.4, "mean_absolute_difference_in_changes_between_members_as_percent_of_their_mean_size": 19.2}, "RPBE against r²SCAN": {"on_each_member's_sign": {"agree": 4, "disagree": 0}, "on_each_pair's_order": {"agree": 6, "disagree": 0}, "mean_difference": -0.0475, "mean_absolute_difference_as_percent_of_the_mean_size": 7.4, "mean_absolute_difference_in_changes_between_members_as_percent_of_their_mean_size": 17.0}}}, {"quantity": "segregation energy of the lowest state, in eV (negative where it's bound)", "methods_and_checks": ["r²SCAN forms and saddles in the DFT code, from a learned potential's search, with the other methods as single points on those structures, scaled to their own lattices. They're at 0 K, with one defect in a small periodic cell. Each migration barrier counts from the lowest state in its own cell, so a boundary that binds the mover can have a higher one than the crystal and still carry more. A migration barrier leaves out the cost of forming the defect. Antisites weren't sought beside a guest, while one of the host's own defects stands for any small group that was found with that atom less or more. Too few measurements could be compared to pass or fail our migration barriers in conducting compounds. The mean error of r²SCAN was 1.56 eV for 3 loosely measured activation energies of guests in films of TiN (205% of their size, with all of ours too high). Such measurements disagree widely, and a film may have open gaps between its grains. "], "members": [{"member": "(011) twin boundary", "r²SCAN": -0.36, "PBEsol": -0.41, "RPBE": -0.36}, {"member": "(101) twin boundary", "r²SCAN": -1.43, "PBEsol": -1.4, "RPBE": -1.28}, {"member": "(131) twin boundary", "r²SCAN": -1.29, "PBEsol": -1.26, "RPBE": -1.17}, {"member": "(113) twin boundary", "r²SCAN": -1.8, "PBEsol": -1.9, "RPBE": -1.68}], "agreement": {"margin": 0.05, "all methods": {"on_each_member's_sign": {"agree": 4, "disagree": 0}, "on_each_pair's_order": {"agree": 6, "disagree": 0}}, "PBEsol against r²SCAN": {"on_each_member's_sign": {"agree": 4, "disagree": 0}, "on_each_pair's_order": {"agree": 6, "disagree": 0}, "mean_difference": -0.0225, "mean_absolute_difference_as_percent_of_the_mean_size": 4.3, "mean_absolute_difference_in_changes_between_members_as_percent_of_their_mean_size": 10.5}, "RPBE against r²SCAN": {"on_each_member's_sign": {"agree": 4, "disagree": 0}, "on_each_pair's_order": {"agree": 6, "disagree": 0}, "mean_difference": 0.0975, "mean_absolute_difference_as_percent_of_the_mean_size": 8.0, "mean_absolute_difference_in_changes_between_members_as_percent_of_their_mean_size": 10.1}}}, {"quantity": "migration barrier in the easiest direction less the perfect crystal's, in eV", "methods_and_checks": ["r²SCAN forms and saddles in the DFT code, from a learned potential's search, with the other methods as single points on those structures, scaled to their own lattices. They're at 0 K, with one defect in a small periodic cell. Each migration barrier counts from the lowest state in its own cell, so a boundary that binds the mover can have a higher one than the crystal and still carry more. A migration barrier leaves out the cost of forming the defect. Antisites weren't sought beside a guest, while one of the host's own defects stands for any small group that was found with that atom less or more. Too few measurements could be compared to pass or fail our migration barriers in conducting compounds. The mean error of r²SCAN was 1.56 eV for 3 loosely measured activation energies of guests in films of TiN (205% of their size, with all of ours too high). Such measurements disagree widely, and a film may have open gaps between its grains."], "members": [{"member": "(011) twin boundary", "r²SCAN": 0.23, "PBEsol": 0.17, "RPBE": 0.19}, {"member": "(101) twin boundary", "r²SCAN": 0.39, "PBEsol": 0.32, "RPBE": 0.35}, {"member": "(131) twin boundary", "r²SCAN": 0.74, "PBEsol": 0.51, "RPBE": 0.58}, {"member": "(113) twin boundary", "r²SCAN": -0.09, "PBEsol": -0.16, "RPBE": -0.1}], "agreement": {"margin": 0.05, "all methods": {"on_each_member's_sign": {"agree": 4, "disagree": 0}, "on_each_pair's_order": {"agree": 6, "disagree": 0}}, "PBEsol against r²SCAN": {"on_each_member's_sign": {"agree": 4, "disagree": 0}, "on_each_pair's_order": {"agree": 6, "disagree": 0}, "mean_difference": -0.107, "mean_absolute_difference_as_percent_of_the_mean_size": 29.7, "mean_absolute_difference_in_changes_between_members_as_percent_of_their_mean_size": 19.2}, "RPBE against r²SCAN": {"on_each_member's_sign": {"agree": 4, "disagree": 0}, "on_each_pair's_order": {"agree": 6, "disagree": 0}, "mean_difference": -0.0625, "mean_absolute_difference_as_percent_of_the_mean_size": 17.2, "mean_absolute_difference_in_changes_between_members_as_percent_of_their_mean_size": 17.0}}}, {"quantity": "activation energy of that mover's dilute flux in the easiest direction less the perfect crystal's, in eV (with the segregation energy counted)", "methods_and_checks": ["r²SCAN forms and saddles in the DFT code, from a learned potential's search, with the other methods as single points on those structures, scaled to their own lattices. They're at 0 K, with one defect in a small periodic cell. Each migration barrier counts from the lowest state in its own cell, so a boundary that binds the mover can have a higher one than the crystal and still carry more. A migration barrier leaves out the cost of forming the defect. Antisites weren't sought beside a guest, while one of the host's own defects stands for any small group that was found with that atom less or more. Too few measurements could be compared to pass or fail our migration barriers in conducting compounds. The mean error of r²SCAN was 1.56 eV for 3 loosely measured activation energies of guests in films of TiN (205% of their size, with all of ours too high). Such measurements disagree widely, and a film may have open gaps between its grains. "], "members": [{"member": "(011) twin boundary", "r²SCAN": -0.14, "PBEsol": -0.24, "RPBE": -0.17}, {"member": "(101) twin boundary", "r²SCAN": -1.03, "PBEsol": -1.08, "RPBE": -0.94}, {"member": "(131) twin boundary", "r²SCAN": -0.55, "PBEsol": -0.75, "RPBE": -0.58}, {"member": "(113) twin boundary", "r²SCAN": -1.89, "PBEsol": -2.06, "RPBE": -1.77}], "agreement": {"margin": 0.05, "all methods": {"on_each_member's_sign": {"agree": 4, "disagree": 0}, "on_each_pair's_order": {"agree": 6, "disagree": 0}}, "PBEsol against r²SCAN": {"on_each_member's_sign": {"agree": 4, "disagree": 0}, "on_each_pair's_order": {"agree": 6, "disagree": 0}, "mean_difference": -0.13, "mean_absolute_difference_as_percent_of_the_mean_size": 14.4, "mean_absolute_difference_in_changes_between_members_as_percent_of_their_mean_size": 9.1}, "RPBE against r²SCAN": {"on_each_member's_sign": {"agree": 4, "disagree": 0}, "on_each_pair's_order": {"agree": 6, "disagree": 0}, "mean_difference": 0.0375, "mean_absolute_difference_as_percent_of_the_mean_size": 7.5, "mean_absolute_difference_in_changes_between_members_as_percent_of_their_mean_size": 9.9}}}]}